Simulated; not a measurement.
{"formula": "Ta12O29(AsO4)", "space_group": "C2", "property": "band gap", "method": {"name": "HSE06, without phonons or spin–orbit coupling", "program": "dft", "known_error": "In our tests HSE06 and r²SCAN disagreed on which magnets are half-metals, as on Co₂MnSi and Co₂FeSi, and we have no test of one spin's gap against measurement."}, "notes": ["HSE06 exaggerates a metal's splitting of the spins, and can make a half-metal of one that really has no such gap, or no moments.", "The calculation keeps the crystal's symmetry, so it could miss a gap that needs orbitals or charges to order, or atoms to pair.", "The remaining notes are on the crystal's structure and ground state.", "Without a U, r²SCAN can turn an insulating oxide or halide with moments into a metal.", "r²SCAN can give a metal moments that are too large, or that the real one lacks, and can choose the wrong order."], "caution": "The crystal's structure or ground state is in some doubt; see the notes after the results.", "values": {"band_gap_eV": 0.0, "gap_of_one_spin_eV": 4.24, "sizes_of_the_largest_moments_within_atomic_spheres_μB": {"O": 0.46}}, "structure": {"cell": {"a": 22.205, "b": 3.842, "c": 17.675, "beta": 123.46}, "sites": [["Ta", "4c", 0.0401, 0.0031, 0.2899], ["Ta", "4c", 0.0844, 0.0053, 0.6238], ["Ta", "4c", 0.1271, 0.0065, 0.9565], ["Ta", "4c", 0.1261, 0.5083, 0.2212], ["Ta", "4c", 0.2072, 1, 0.5346], ["Ta", "4c", 0.2504, 0.0114, 0.8685], ["As", "2a", 0, 0.2583, 0], ["O", "2b", 0, 0.0055, 0.5], ["O", "4c", 0.0228, 0.0044, 0.6733], ["O", "4c", 0.0324, 0.4927, 0.0953], ["O", "4c", 0.0464, 0.0038, 0.8424], ["O", "4c", 0.052, 0.5026, 0.2712], ["O", "4c", 0.0696, 0.0223, 0.0144], ["O", "4c", 0.083, 0.5052, 0.6216], ["O", "4c", 0.1061, 1.0013, 0.2293], ["O", "4c", 0.1251, 0.9995, 0.4074], ["O", "4c", 0.1487, 0.5136, 0.9916], ["O", "4c", 0.1491, 0.0034, 0.5784], ["O", "4c", 0.1722, 0.0073, 0.7505], ["O", "4c", 0.1815, 0.5126, 0.174], ["O", "4c", 0.194, 0.0189, 0.9199], ["O", "4c", 0.2044, 0.495, 0.3446], ["O", "4c", 0.223, 0.4991, 0.5211], ["O", "4c", 0.2251, 0.0127, 0.1014]], "relaxed_in": "r²SCAN", "starting_structure": "a guess, made by putting other elements into another crystal's structure, and relaxing or resizing it with learned potentials"}, "ground_state": {"method": "r²SCAN", "program": "dft", "energy_above_hull_meV_per_atom": 25, "band_gap_eV": 0.0, "band_gap_with_spin_orbit_eV": 0.0, "magnetic_order": "ferromagnetic", "kind_of_order_is_decided_in_this_method": false}, "notes_on_the_results": {"notes": ["It is a half-metal in HSE06: the majority spin has a gap of 4.24 eV, with the Fermi level about 0.1 eV above the gap's lower edge.", "In r²SCAN it is a half-metal too.", "The remaining notes are on the crystal's structure and ground state.", "The magnetic order is undecided, since the lowest states are too close to rank with confidence.", "The ground state's Fermi level lies about 0.4 eV below a gap of about 2.8 eV, with 1 hole between them for every 46 atoms. A functional without exact exchange, or a high symmetry, can spread out a carrier that the real crystal traps."]}, "run_times": {"this_property": ["HSE06 single point with band energies (46 atoms, 24 k-points, bands at 4 k-points, spin-polarised): 4.1 min on 32 vCPUs (Intel Xeon).", "PBEsol+U single point (46 atoms, 5 k-points, spin-polarised): 27 s on 4 vCPUs (Intel Xeon).", "HSE06 single point (46 atoms, 24 k-points, spin-polarised): 2.1 min on 32 vCPUs (AMD EPYC).", "Together these used 3.4 vCPU-hours."]}}